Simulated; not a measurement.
{"series": "Adsorption of the chlorosilanes on Si(110), with one H on each top Si atom, beyond DFT", "what_changes": "the number of Cl", "about": "These values are gathered from the members' own records, and the series may have further members that aren't given here. A pair of members is compared in the methods that have both. The methods disagree on it if two put it in opposite orders, each by more than any stated margin, and it's otherwise too close to tell if one is within that margin. Signs are counted likewise. A percentage is null where the mean size is within the margin. Agreement between methods doesn't show that they're right.", "quantities": [{"quantity": "adsorption energy, in eV", "methods_and_checks": ["Plane-wave PAW DFT, with one adsorbate in a periodic slab's cell. A learned potential proposed the poses, r²SCAN+rVV10 relaxed the best, and the other functionals took its lowest structure, which they relaxed again on metals and left as it was elsewhere, so another form may be lower in them. Each value is for the lowest structure found in which the adsorbate stays whole, counted from the clean slab and the free adsorbate, and is negative for binding. A member that reacted in every start, or in effect in its lowest structure, is missing. Reactions weren't searched for and no barrier was calculated, so a member with no remark on a lower product may be only metastable too. Members can also differ in their cell, as each one's coverage shows, and unlike surfaces in their slab's thickness and in how fully they're ended. The methods beyond DFT are single points on r²SCAN+rVV10's structures. The RPA takes the whole slab and PBEsol's orbitals, and rSE adds renormalised single excitations. A CCSD(T)-corrected value is RPA+rSE's on the slab, or failing that r²SCAN+rVV10's, plus CCSD(T)'s difference from it on a capped cluster."], "members": [{"member": "SiH4", "note": "0.8 per nm²; no bond to the surface; in r²SCAN+rVV10 its class is unchecked against measurements; in CCSD(T) its class is unchecked against measurements", "CCSD(T)-corrected": -0.15, "RPA+rSE": -0.15, "RPA": -0.11, "r²SCAN+rVV10": -0.15, "rev-vdW-DF2": -0.16, "RPBE-D3": -0.15, "HSE06-D3": -0.21, "ωB97M-V": -0.19}, {"member": "SiCl4", "note": "0.8 per nm²; no bond to the surface; in r²SCAN+rVV10 its class is unchecked against measurements; in CCSD(T) its class is unchecked against measurements", "CCSD(T)-corrected": -0.3, "RPA+rSE": -0.29, "RPA": -0.25, "r²SCAN+rVV10": -0.3, "rev-vdW-DF2": -0.3, "RPBE-D3": -0.3, "HSE06-D3": -0.42, "ωB97M-V": -0.37}], "agreement": {"margin": 0.05, "all methods": {"on_each_member's_sign": {"agree": 2, "disagree": 0}, "on_each_pair's_order": {"agree": 1, "disagree": 0}}, "RPA+rSE against CCSD(T)-corrected": {"on_each_member's_sign": {"agree": 2, "disagree": 0}, "on_each_pair's_order": {"agree": 1, "disagree": 0}, "mean_difference": 0.005, "mean_absolute_difference_as_percent_of_the_mean_size": 2.2, "mean_absolute_difference_in_changes_between_members_as_percent_of_their_mean_size": 6.7}, "RPA against CCSD(T)-corrected": {"on_each_member's_sign": {"agree": 2, "disagree": 0}, "on_each_pair's_order": {"agree": 1, "disagree": 0}, "mean_difference": 0.045, "mean_absolute_difference_as_percent_of_the_mean_size": 20.0, "mean_absolute_difference_in_changes_between_members_as_percent_of_their_mean_size": 6.7}, "r²SCAN+rVV10 against CCSD(T)-corrected": {"on_each_member's_sign": {"agree": 2, "disagree": 0}, "on_each_pair's_order": {"agree": 1, "disagree": 0}, "mean_difference": 0.0, "mean_absolute_difference_as_percent_of_the_mean_size": 0.0, "mean_absolute_difference_in_changes_between_members_as_percent_of_their_mean_size": 0.0}, "rev-vdW-DF2 against CCSD(T)-corrected": {"on_each_member's_sign": {"agree": 2, "disagree": 0}, "on_each_pair's_order": {"agree": 1, "disagree": 0}, "mean_difference": -0.005, "mean_absolute_difference_as_percent_of_the_mean_size": 2.2, "mean_absolute_difference_in_changes_between_members_as_percent_of_their_mean_size": 6.7}, "RPBE-D3 against CCSD(T)-corrected": {"on_each_member's_sign": {"agree": 2, "disagree": 0}, "on_each_pair's_order": {"agree": 1, "disagree": 0}, "mean_difference": 0.0, "mean_absolute_difference_as_percent_of_the_mean_size": 0.0, "mean_absolute_difference_in_changes_between_members_as_percent_of_their_mean_size": 0.0}, "HSE06-D3 against CCSD(T)-corrected": {"on_each_member's_sign": {"agree": 2, "disagree": 0}, "on_each_pair's_order": {"agree": 1, "disagree": 0}, "mean_difference": -0.09, "mean_absolute_difference_as_percent_of_the_mean_size": 40.0, "mean_absolute_difference_in_changes_between_members_as_percent_of_their_mean_size": 40.0}, "ωB97M-V against CCSD(T)-corrected": {"on_each_member's_sign": {"agree": 2, "disagree": 0}, "on_each_pair's_order": {"agree": 1, "disagree": 0}, "mean_difference": -0.055, "mean_absolute_difference_as_percent_of_the_mean_size": 24.4, "mean_absolute_difference_in_changes_between_members_as_percent_of_their_mean_size": 20.0}}}]}